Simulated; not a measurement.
{"material": "I-42m Zr₃GeO₈(001) on Fd-3m Gd₂Ti₂O₇(100)", "family": "junctions of semiconductors and insulators", "design": {"substrate": "Gd2Ti2O7", "film": "Zr3GeO8", "fit": 1}, "method": "One abrupt interface between two stoichiometric slabs in vacuum, at 0 K, with the film strained to the substrate. Indices are on the axes of each space group's standard setting. Each crystal was relaxed beforehand in r²SCAN+rVV10 in VASP. The learned potential PET-MAD ranked its faces and endings, and with D3 chose the arrangement, and but for magnetic metals and some other magnets set the film's thinning and inner displacements and each slab's far face, which DFT holds as they are. r²SCAN+rVV10 in our DFT code (PAW, 480 eV, dipole correction) relaxed up to 6 Å on each side of the interface, and the same atoms of each slab alone, for up to three pairs of endings. The values are those of the pair with the highest work of separation less the cost of its two cuts, which is the potential's less what the bare slabs gain in DFT. Band edges are those of the unstrained bulk crystals in HSE06, plus any spin–orbit shift from r²SCAN in VASP, lined up by the atoms' potentials in each slab's middle, and followed to the interface along any field there.", "check_against_measurements": {"summary": "The valence offsets were compared with published measurements on 103 pairs, whatever face was measured, and the conduction offsets on 40, many of them derived from measured gaps. They were 0.91 and 0.93 eV off (root mean square). Half of the valence offsets were within 0.38 eV, but 19 missed by over 1 eV, and the worst by 3.9 eV. Sorted afterwards, those with a face that is said to be made neutral by a partly filled plane, or with a warning of a field, did no better than predicting no change, and those with a gap of over 6 eV were about 1.2 eV off. The work and the dipole are unchecked. About a fifth of the library was added after this comparison: most of its magnets, ordered alloys and semimetals, every crystal of over 24 atoms, and those with Pr, Nd or a noble gas.", "properties": {"valence offset": {"bar": "missed, with a mean error in a change of 0.92 eV, against a bar of 0.35 and 1.76 for predicting no change", "least_change_taken_as_resolved": "0.95 eV"}, "conduction offset": {"bar": "missed, with a mean error in a change of 0.70 eV, against a bar of 0.35 and 1.42 for predicting no change", "least_change_taken_as_resolved": "0.95 eV"}}}, "known_limit": "Where our DFT code holds a lanthanide's 4f shell in the core, it uses pslibrary's PAW files with an added f projector. That projector was set by agreement with VASP, so a repeat in VASP isn't wholly independent. Our DFT code often warns that a k-mesh, which is shifted off Γ, lacks the crystal's symmetry. For 107 bulk crystals with that warning, the HSE06 gaps were within 0.1 eV of VASP's. Its effect on the slabs is untested.", "warnings": ["The 4f electrons of Gd are held in the core, as for a trivalent atom, by pslibrary's PAW files with an added f projector that was set by agreement with VASP.", "Nothing tests how far the two crystals would react in time, or whether this interface could be grown. Other faces, endings or oxygen contents can give very different values."], "caution": "Some of these results are doubtful; see the notes after them.", "substrate": {"formula": "Gd2Ti2O7", "space_group": "Fd-3m", "lattice_lengths_A": [10.132, 10.132, 10.132], "face": "(100)", "cells_in_the_ending": 1, "outer_planes_before_relaxing": "O₂, GdTi at 1.3 Å, O at 2.1 Å, O₃ at 2.5 Å (the cut goes through a plane of O₅, and leaves it partly filled, with O₂)", "on_the_relaxed_bare_face": "each element's outermost atom lies at a depth of 0.0 Å for O, 0.9 Å for Gd and 0.9 Å for Ti", "hse06_gap_eV": 4.49, "r2scan_rvv10_gap_without_spin_orbit_coupling_eV": 3.29, "spin_orbit_coupling_included": true, "bare_ionisation_energy_eV": 8.91, "bare_electron_affinity_eV": 4.42}, "film": {"formula": "Zr3GeO8", "space_group": "I-42m", "lattice_lengths_A": [5.009, 5.009, 10.454], "face": "(001)", "cells_in_the_ending": 1, "outer_planes_before_relaxing": "O₂, Zr₂ at 1.0 Å, O₂ at 1.9 Å, O₂ at 2.6 Å", "on_the_relaxed_bare_face": "each element's outermost atom lies at a depth of 0.0 Å for O, 0.9 Å for Zr and 3.6 Å for Ge", "note": "The lattice lengths are the unstrained crystal's, and the bare levels the strained film's.", "hse06_gap_eV": 5.72, "r2scan_rvv10_gap_without_spin_orbit_coupling_eV": 4.58, "spin_orbit_coupling_included": true, "bare_ionisation_energy_eV": 8.76, "bare_electron_affinity_eV": 3.04}, "fit": "2 cells of Zr₃GeO₈(001) on 1 of Gd₂Ti₂O₇(100), with [110] along [011], in 51.3 Å² and 184 atoms; the film is strained by +1.1% and +1.1% in the plane and −0.6% along its normal", "values": {"valence_offset_eV": 0.65, "conduction_offset_eV": 1.87, "work_of_separation_J_per_m2": 1.91, "shortest_distance_across_A": 2.01, "interface_dipole_eV": 0.49, "alignment": "staggered (type II), with the lower conduction edge in Gd₂Ti₂O₇ and the higher valence edge in Zr₃GeO₈"}, "standard_errors": {}, "definitions": {"valence_offset_eV": "The film's valence edge less the substrate's.", "conduction_offset_eV": "The film's conduction edge less the substrate's.", "work_of_separation_J_per_m2": "The energy to part the interface into two relaxed slabs, with the film still strained.", "shortest_distance_across_A": "The shortest distance between an atom of the substrate and one of the film.", "interface_dipole_eV": "How far joining raises the film's levels against the substrate's, from where a common vacuum level puts them."}, "search": ["the learned potential PET-MAD, with D3's dispersion, relaxed 96 placings of 4 pairs of endings, and has a work of separation of 2.01 J/m² for this one", "Gd₂Ti₂O₇ ends, before relaxing and in one cell of its face, in O₂, GdTi at 1.3 Å, O at 2.1 Å, O₃ at 2.5 Å (the cut goes through a plane of O₅, and leaves it partly filled, with O₂)", "Zr₃GeO₈ ends, before relaxing and in one cell of its face, in O₂, Zr₂ at 1.0 Å, O₂ at 1.9 Å, O₂ at 2.6 Å", "the potential has no spin, and was given Y in place of Gd"], "other_endings": ["in the same DFT with Zr₃GeO₈ ending in O₂, ZrGe at 0.9 Å, O₂ at 1.9 Å, O₂ at 2.6 Å, which ranks 0.06 J/m² behind: valence offset +0.57 eV, conduction offset +1.79 eV, dipole +0.29 eV and work of separation 1.85 J/m², with a bare ionisation energy of 8.64 eV for Zr₃GeO₈ and O–Ti nearest across (its joined cell's furthest atom, of O, moved 0.89 Å)", "in the same DFT with Gd₂Ti₂O₇ ending in O, GdTi at 1.3 Å, O at 2.1 Å, O₄ at 2.5 Å (the cut goes through a plane of O₅, and leaves it partly filled, with O), which ranks 0.27 J/m² behind: valence offset −1.35 eV, conduction offset −0.12 eV, dipole +0.31 eV and work of separation 1.49 J/m², with a bare ionisation energy of 7.10 eV for Gd₂Ti₂O₇ and O–Ti nearest across (its joined cell's furthest atom, of O, moved 0.90 Å)"], "bonding": "shortest distance across 2.01 Å (O–Ti, the film's atom first); contacts within 1.17 times their covalent radii and 0.7 Å of both atoms' shortest: O–Ti 1.9 per nm² at 2.01 Å, Zr–O 7.8 per nm² at 2.23–2.36 Å, O–Gd 3.9 per nm² at 2.29–2.37 Å", "structure": {"cell_A": [[7.165, 0.0, 0.0], [0.0, 7.165, 0.0], [0.0, 0.0, 56.0]], "symbols": "O O Gd Ti O O O O O Gd Gd Ti Ti O O O O O O O Gd Gd Ti Ti O O O O O O O Gd Gd Ti Ti O O O O O O O Gd Gd Ti Ti O O O O O O O Gd Gd Ti Ti O O O O O O O Gd Gd Ti Ti O O O O O O O Gd Gd Ti Ti O O O O O Gd Ti O O O O Zr Ge O O O O Zr Zr O O O O Zr Ge O O O O Zr Zr O O O O Zr Ge O O O O Zr Zr O O O O Zr Ge O O O O Zr Zr O O O O Zr Ge O O O O Zr Zr O O O O Zr Ge O O O O Zr Zr O O O O Zr Ge O O O O Zr Zr O O O O Zr Ge O O O O Zr Zr O O", "substrate_atoms": 88, "positions_from_the_learned_potential_A": [[5.03, 2.01, 6.62], [5.03, 5.14, 6.62], [5.48, 7.16, 7.54], [4.95, 3.58, 7.53], [3.42, 3.58, 8.65], [3.85, 7.16, 8.87], [5.86, 4.88, 8.94], [5.86, 2.29, 8.94], [7.14, 7.16, 9.37], [3.68, 1.8, 10.03], [3.68, 5.37, 10.03], [6.97, 5.42, 10.22], [6.97, 1.73, 10.21], [0.04, 3.58, 10.99], [3.62, 3.58, 11.4], [1.58, 5.69, 11.15], [5.63, 1.47, 11.4], [1.58, 1.48, 11.15], [5.63, 5.7, 11.4], [3.61, 7.16, 11.91], [1.78, 3.58, 12.52], [5.35, 3.58, 12.64], [5.39, 0.0, 12.74], [1.89, 0.0, 12.5], [0.0, 0.0, 13.39], [-0.0, 3.58, 13.86], [2.12, 1.46, 13.86], [5.04, 5.7, 13.86], [2.12, 5.7, 13.86], [5.04, 1.46, 13.86], [3.58, 3.58, 14.33], [-0.0, 5.37, 15.13], [-0.0, 1.79, 15.13], [3.58, 1.79, 15.13], [3.58, 5.37, 15.13], [3.58, -0.0, 15.92], [0.0, 0.0, 16.39], [5.04, 2.12, 16.39], [2.12, 5.04, 16.39], [5.04, 5.04, 16.39], [2.12, 2.12, 16.39], [-0.0, 3.58, 16.86], [5.37, -0.0, 17.66], [1.79, -0.0, 17.66], [1.79, 3.58, 17.66], [5.37, 3.58, 17.66], [3.58, 3.58, 18.46], [3.58, -0.0, 18.92], [5.7, 5.04, 18.92], [1.46, 2.12, 18.92], [5.7, 2.12, 18.92], [1.46, 5.04, 18.92], [0.0, 0.0, 19.39], [3.58, 1.79, 20.19], [3.58, 5.37, 20.19], [-0.0, 5.37, 20.19], [-0.0, 1.79, 20.19], [-0.0, 3.58, 20.99], [3.58, 3.58, 21.46], [1.46, 5.7, 21.46], [5.7, 1.46, 21.46], [1.46, 1.46, 21.46], [5.7, 5.7, 21.46], [3.58, 7.16, 21.93], [1.75, 3.58, 22.65], [5.36, 3.6, 22.8], [5.46, 0.01, 22.81], [1.81, 7.16, 22.57], [0.03, 7.16, 23.4], [0.04, 3.58, 23.9], [2.06, 1.49, 23.91], [5.15, 5.68, 24.15], [2.07, 5.68, 23.91], [5.15, 1.49, 24.15], [3.64, 3.58, 24.39], [0.11, 5.39, 25.27], [0.11, 1.78, 25.27], [3.39, 1.75, 25.11], [3.39, 5.41, 25.11], [3.59, 0.0, 25.87], [0.28, 0.0, 26.4], [2.25, 4.92, 26.43], [2.25, 2.25, 26.42], [7.1, 3.58, 26.66], [2.03, 0.0, 27.78], [1.39, 3.59, 27.85], [1.89, 2.03, 28.84], [1.89, 5.14, 28.84], [5.59, 5.5, 49.38], [5.59, 1.65, 49.38], [5.59, 3.57, 48.45], [5.59, 7.16, 48.69], [4.04, 7.16, 47.74], [7.14, 7.15, 47.74], [5.59, 2.2, 46.8], [5.59, 4.95, 46.8], [0.22, 1.79, 45.92], [3.8, 1.79, 45.93], [4.2, 7.16, 45.01], [6.97, 7.15, 45.01], [5.6, 2.06, 44.25], [5.57, 5.09, 44.25], [5.59, 7.16, 43.31], [5.59, 3.58, 43.31], [0.49, 7.15, 42.38], [3.52, 0.01, 42.38], [5.59, 5.77, 41.66], [5.59, 1.39, 41.66], [3.8, 1.79, 40.71], [0.21, 1.79, 40.72], [0.61, 7.16, 39.77], [3.39, 7.16, 39.77], [5.6, 5.64, 39.05], [5.57, 1.51, 39.05], [5.59, 3.58, 38.12], [5.59, 7.16, 38.12], [4.07, 7.15, 37.18], [7.1, 0.01, 37.18], [5.59, 2.19, 36.46], [5.59, 4.97, 36.46], [0.22, 1.79, 35.52], [3.8, 1.79, 35.52], [4.2, 7.16, 34.58], [6.96, 7.16, 34.58], [5.59, 2.05, 33.81], [5.58, 5.11, 33.81], [5.57, 7.16, 32.85], [5.59, 3.58, 32.9], [0.49, 7.16, 32.02], [3.52, 7.16, 32.02], [5.58, 5.75, 31.13], [5.58, 1.41, 31.13], [3.74, 1.86, 30.31], [0.3, 1.8, 30.37], [0.32, 0.0, 29.39], [3.71, 0.0, 29.31], [2.01, 1.91, 49.38], [2.01, 5.23, 49.38], [2.01, 7.16, 48.45], [2.01, 3.57, 48.69], [0.46, 3.58, 47.74], [3.55, 3.57, 47.74], [2.01, 5.78, 46.8], [2.0, 1.37, 46.8], [3.8, 5.37, 45.92], [0.21, 5.37, 45.93], [0.62, 3.58, 45.01], [3.38, 3.57, 45.01], [2.02, 5.64, 44.25], [1.99, 1.51, 44.25], [2.01, 3.58, 43.31], [2.01, 7.16, 43.31], [4.07, 3.57, 42.38], [7.1, 3.59, 42.38], [2.0, 2.19, 41.66], [2.01, 4.97, 41.66], [0.22, 5.37, 40.71], [3.8, 5.37, 40.72], [4.19, 3.58, 39.77], [6.98, 3.57, 39.77], [2.02, 2.06, 39.05], [1.99, 5.09, 39.05], [2.01, 7.16, 38.12], [2.01, 3.58, 38.12], [0.49, 3.57, 37.18], [3.52, 3.59, 37.18], [2.0, 5.77, 36.46], [2.01, 1.39, 36.46], [3.8, 5.37, 35.52], [0.21, 5.37, 35.52], [0.59, 3.58, 34.58], [3.41, 3.58, 34.59], [2.0, 5.65, 33.9], [2.0, 1.51, 33.9], [2.01, 3.58, 32.97], [2.01, 7.16, 32.96], [4.06, 3.58, 32.01], [7.11, 3.58, 31.98], [2.02, 2.16, 31.39], [2.02, 5.0, 31.39], [0.3, 5.37, 30.37], [3.73, 5.32, 30.31], [4.12, 3.59, 29.38], [7.16, 3.59, 29.32]], "relaxed_positions_A": [[5.03, 2.01, 6.62], [5.03, 5.14, 6.62], [5.48, 7.16, 7.54], [4.95, 3.58, 7.53], [3.42, 3.58, 8.65], [3.85, 7.16, 8.87], [5.86, 4.88, 8.94], [5.86, 2.29, 8.94], [7.14, 7.16, 9.37], [3.68, 1.8, 10.03], [3.68, 5.37, 10.03], [6.97, 5.42, 10.22], [6.97, 1.73, 10.21], [0.04, 3.58, 10.99], [3.62, 3.58, 11.4], [1.58, 5.69, 11.15], [5.63, 1.47, 11.4], [1.58, 1.48, 11.15], [5.63, 5.7, 11.4], [3.61, 7.16, 11.91], [1.78, 3.58, 12.52], [5.35, 3.58, 12.64], [5.39, 0.0, 12.74], [1.89, 0.0, 12.5], [0.0, 0.0, 13.39], [0.0, 3.58, 13.86], [2.12, 1.46, 13.86], [5.04, 5.7, 13.86], [2.12, 5.7, 13.86], [5.04, 1.46, 13.86], [3.58, 3.58, 14.33], [0.0, 5.37, 15.13], [0.0, 1.79, 15.13], [3.58, 1.79, 15.13], [3.58, 5.37, 15.13], [3.58, 0.0, 15.92], [0.0, 0.0, 16.39], [5.04, 2.12, 16.39], [2.12, 5.04, 16.39], [5.04, 5.04, 16.39], [2.12, 2.12, 16.39], [0.0, 3.58, 16.86], [5.37, 0.0, 17.66], [1.79, 0.0, 17.66], [1.79, 3.58, 17.66], [5.37, 3.58, 17.66], [3.58, 3.58, 18.46], [3.58, 0.0, 18.92], [5.7, 5.04, 18.92], [1.46, 2.12, 18.92], [5.7, 2.12, 18.92], [1.46, 5.04, 18.92], [0.0, 0.0, 19.39], [3.58, 1.79, 20.19], [3.58, 5.37, 20.19], [0.0, 5.37, 20.19], [0.0, 1.79, 20.19], [0.0, 3.58, 20.99], [3.58, 3.58, 21.46], [1.46, 5.7, 21.46], [5.7, 1.46, 21.46], [1.46, 1.46, 21.46], [5.7, 5.7, 21.46], [3.58, 7.16, 21.93], [1.75, 3.58, 22.68], [5.37, 3.59, 22.8], [5.44, 0.0, 22.82], [1.8, 7.16, 22.59], [0.02, 7.17, 23.4], [0.03, 3.58, 23.95], [2.06, 1.47, 23.94], [5.13, 5.68, 24.14], [2.06, 5.69, 23.94], [5.13, 1.48, 24.14], [3.61, 3.58, 24.4], [0.1, 5.39, 25.33], [0.1, 1.78, 25.32], [3.39, 1.75, 25.14], [3.39, 5.41, 25.14], [3.58, 0.0, 25.87], [0.26, 0.0, 26.49], [2.26, 4.93, 26.46], [2.26, 2.24, 26.46], [7.14, 3.58, 26.73], [2.08, -0.0, 27.81], [1.43, 3.58, 27.93], [1.94, 2.04, 28.91], [1.94, 5.13, 28.91], [5.61, 5.5, 49.44], [5.61, 1.66, 49.44], [5.61, 3.58, 48.52], [5.61, 7.16, 48.75], [4.06, 7.16, 47.8], [7.16, 7.16, 47.8], [5.61, 2.2, 46.86], [5.61, 4.95, 46.86], [0.24, 1.79, 45.98], [3.82, 1.79, 45.99], [4.23, 7.17, 45.07], [6.99, 7.16, 45.07], [5.62, 2.06, 44.31], [5.59, 5.1, 44.31], [5.61, 7.16, 43.37], [5.61, 3.58, 43.38], [0.51, 7.15, 42.44], [3.54, 0.01, 42.44], [5.61, 5.77, 41.72], [5.61, 1.39, 41.72], [3.82, 1.79, 40.78], [0.24, 1.79, 40.78], [0.63, 7.17, 39.83], [3.42, 7.16, 39.83], [5.62, 5.65, 39.11], [5.59, 1.51, 39.12], [5.61, 3.58, 38.18], [5.61, 7.16, 38.18], [4.09, 7.15, 37.24], [7.13, 0.01, 37.24], [5.61, 2.19, 36.52], [5.61, 4.97, 36.52], [0.24, 1.79, 35.58], [3.82, 1.79, 35.58], [4.22, 7.17, 34.63], [6.99, 7.16, 34.64], [5.62, 2.05, 33.86], [5.61, 5.12, 33.86], [5.6, 7.16, 32.92], [5.62, 3.58, 32.96], [0.53, 7.16, 32.08], [3.55, 7.17, 32.08], [5.62, 5.75, 31.19], [5.62, 1.41, 31.19], [3.77, 1.85, 30.38], [0.34, 1.79, 30.44], [0.37, 0.0, 29.45], [3.75, -0.0, 29.39], [2.03, 1.92, 49.44], [2.03, 5.24, 49.44], [2.03, 7.16, 48.52], [2.03, 3.58, 48.75], [0.48, 3.58, 47.8], [3.58, 3.57, 47.8], [2.03, 5.79, 46.86], [2.03, 1.37, 46.86], [3.82, 5.37, 45.98], [0.24, 5.37, 45.99], [0.64, 3.59, 45.07], [3.41, 3.58, 45.07], [2.04, 5.65, 44.31], [2.01, 1.51, 44.31], [2.03, 3.58, 43.37], [2.03, 7.16, 43.38], [4.09, 3.57, 42.44], [7.13, 3.6, 42.44], [2.02, 2.19, 41.72], [2.03, 4.97, 41.72], [0.24, 5.37, 40.78], [3.82, 5.37, 40.78], [4.22, 3.58, 39.83], [7.0, 3.58, 39.83], [2.04, 2.06, 39.11], [2.01, 5.1, 39.12], [2.03, 7.16, 38.18], [2.03, 3.58, 38.18], [0.51, 3.57, 37.24], [3.54, 3.6, 37.24], [2.02, 5.77, 36.52], [2.03, 1.39, 36.52], [3.82, 5.37, 35.58], [0.24, 5.37, 35.58], [0.61, 3.58, 34.64], [3.45, 3.58, 34.65], [2.03, 5.65, 33.97], [2.03, 1.51, 33.97], [2.04, 3.58, 33.04], [2.05, 7.16, 33.03], [4.09, 3.58, 32.06], [7.14, 3.58, 32.04], [2.06, 2.16, 31.46], [2.06, 5.01, 31.46], [0.34, 5.37, 30.44], [3.78, 5.31, 30.38], [4.17, 3.58, 29.44], [7.2, 3.58, 29.38]], "largest_force_eV_per_A": 0.051}, "notes_on_the_results": {"warnings": ["Gd₂Ti₂O₇'s bare levels, and so the dipole, are those of its partly filled plane, and may be far from a real surface's. So may the line-up, where the crystals hardly bond."]}, "run_times": ["structure search with the learned potential PET-MAD and D3 (184 atoms): 1,141 s on 16 vCPUs (AMD EPYC).", "r²SCAN+rVV10 potentials and edges of a bulk crystal in our DFT code (22 atoms): 9 s on 16 vCPUs (AMD EPYC).", "HSE06 band edges of a bulk crystal in our DFT code (22 atoms): 91 s on 60 vCPUs (AMD EPYC).", "r²SCAN+rVV10 potentials and edges of a bulk crystal in our DFT code (12 atoms): 9 s on 16 vCPUs (Intel Xeon).", "HSE06 band edges of a bulk crystal in our DFT code (12 atoms): 13 s on 16 vCPUs (AMD EPYC).", "r²SCAN+rVV10 relaxation of a slab in our DFT code, 5 runs (88 to 184 atoms): 150 to 3,165 s each on 16 vCPUs (AMD EPYC, Intel Xeon).", "r²SCAN+rVV10 single point of a slab in our DFT code, 5 runs (88 to 184 atoms): 138 to 2,673 s each on 16 vCPUs (AMD EPYC, Intel Xeon).", "r²SCAN+rVV10 relaxation of a slab in our DFT code, 2 runs (96 atoms): 59 to 154 s each on 16 vCPUs (AMD EPYC, Intel Xeon).", "r²SCAN+rVV10 single point of a slab in our DFT code, 2 runs (96 atoms): 61 to 80 s each on 16 vCPUs (AMD EPYC)."]}